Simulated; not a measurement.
{"formula": "Pd6PtAg", "space_group": "Fm-3m", "property": "magnetocrystalline anisotropy and orbital moments", "method": {"name": "r²SCAN with spin–orbit coupling, by second variation with a local stand-in for r²SCAN's exchange–correlation kernel in the spins' response", "program": "dft", "known_error": "We haven't tested its orbital moments against measurements."}, "notes": ["Orbital moments are means over a site's atoms, within atomic spheres, in second variation, and positive where parallel to the atom's spin.", "The finest k-mesh has 343 points, with 77 empty bands and a smearing of 0.1 eV."], "caution": "The crystal's structure or ground state is in some doubt; see the notes after the results.", "structure": {"cell": {"a": 7.869}, "sites": [["Pd", "24d", 0, 0.25, 0.25], ["Pt", "4a", 0, 0, 0], ["Ag", "4b", 0.5, 0.5, 0.5]], "relaxed_in": "r²SCAN", "starting_structure": "a guess, made by putting other elements into another crystal's structure, and relaxing or resizing it with learned potentials"}, "values": {"anisotropy_constant_MJ_per_m3": null, "spin_magnetisation_T": 0.26, "orbital_moments_μB": {"spins along a": {"Pd": 0.036, "Pt": 0.155}}}, "ground_state": {"method": "r²SCAN", "program": "dft", "energy_above_hull_meV_per_atom": 0, "magnetic_order": "ferromagnetic", "kind_of_order_is_decided_in_this_method": false}, "notes_on_the_results": {"notes": ["Spin–orbit coupling is added to the collinear state by second variation. In r²SCAN the spin moments within atomic spheres are Pd 0.39, Pt 0.44 μB.", "The crystal and its order are cubic, so to second order in the coupling no direction is favoured. The fourth-order constant that is left isn't calculated. In a metal it is usually some hundredths of a MJ/m³, but can be much more where an atom has a large orbital moment.", "The remaining notes are on the crystal's structure and ground state.", "The magnetic order is undecided, since the lowest states are too close to rank with confidence. DFT often gives a metal weak moments that the real one lacks, so this one's may not be real."]}, "run_times": {"this_property": ["r²SCAN single point with force-theorem magnetic anisotropy (8 atoms, 7×7×7 k-mesh, spin-polarised): 32 s on 4 vCPUs (AMD EPYC)."]}}